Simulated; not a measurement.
{"formula": "Hf2Ru5B2Sb", "space_group": "P4/mbm", "property": "plasma frequency and Fermi velocity", "method": {"name": "r²SCAN", "program": "The DFT code and BoltzTraP2 26.3.1", "known_error": "In our tests on 28 metals, its plasma frequencies missed the measured ones by 13% in the median and were mostly too high, most of all in the magnets Fe and FeSn, at 1.7 and 2.6 times the measured."}, "notes": ["BoltzTraP2 interpolated the bands from 210 irreducible k-points. The sums over the Fermi surface are at 300 K, without spin–orbit coupling. The plasma frequency is Drude's, unscreened. All electrons are taken to have one mean free path λ, which isn't calculated. Correlations that make electrons heavier are left out."], "structure": {"cell": {"a": 9.437, "c": 3.088}, "sites": [["Hf", "4g", 0.1751, 0.6751, 0], ["Ru", "2c", 0, 0.5, 0.5], ["Ru", "8j", 0.0707, 0.2196, 0.5], ["B", "4g", 0.379, 0.879, 0], ["Sb", "2a", 0, 0, 0]], "relaxed_in": "r²SCAN", "starting_structure": "a guess, made by putting other elements into another crystal's structure, and relaxing or resizing it with learned potentials"}, "values": {"plasma_frequency_eV": 2.59, "rms_fermi_velocity_1e5_m_per_s": 3.44, "resistivity_times_mean_free_path_1e-16_ohm_m2": 28.0, "lowest_plasma_frequency_eV": 1.54, "highest_plasma_frequency_eV": 3.93, "resistivity_times_mean_free_path_along_best_axis_1e-16_ohm_m2": 13.3, "resistivity_times_mean_free_path_along_worst_axis_1e-16_ohm_m2": 62.5}, "ground_state": {"method": "r²SCAN", "program": "dft", "energy_above_hull_meV_per_atom": 0, "magnetic_order": "none"}, "notes_on_the_results": {"notes": ["The plasma frequency is 1.54 eV in the ab plane and 3.93 along c, with a root mean square of 2.59. On their own k-mesh, these sums have 0.30 states per eV and atom at the Fermi level.", "The resistivity times λ is 62.5 × 10⁻¹⁶ Ω m² in the ab plane and 13.3 along c, with a harmonic mean of 28.0."]}, "run_times": {"this_property": ["r²SCAN single point with band energies, 5 runs (20 atoms, 162 k-points): from 17 s (bands at 42 k-points) to 75 s (bands at 320 k-points) on 16 vCPUs, summing to 3.4 min.", "BoltzTraP2, band interpolation and Boltzmann transport, 3 runs (20 atoms): from 3 s (9 bands, 42 irreducible k-points) to 4 s (9 bands, 210 irreducible k-points) on 4 vCPUs (AMD EPYC), summing to 10 s.", "Together these used 55 vCPU-minutes."]}}